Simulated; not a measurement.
{"material": "Pmn2₁ Cu₂ZnSiS₄(010) on Cmc2₁ Rb₂S₃(110)", "family": "junctions of semiconductors and insulators", "design": {"substrate": "Rb2S3", "film": "Cu2ZnSiS4", "fit": 1}, "method": "One abrupt interface between two stoichiometric slabs in vacuum, at 0 K, with the film strained to the substrate. Indices are on the axes of each space group's standard setting. Each crystal was relaxed beforehand in r²SCAN+rVV10 in VASP. The learned potential PET-MAD ranked its faces and endings, and with D3 chose the arrangement, and but for magnetic metals and some other magnets set the film's thinning and inner displacements and each slab's far face, which DFT holds as they are. r²SCAN+rVV10 in our DFT code (PAW, 480 eV, dipole correction) relaxed up to 6 Å on each side of the interface, and the same atoms of each slab alone, for up to three pairs of endings. The values are those of the pair with the highest work of separation less the cost of its two cuts, which is the potential's less what the bare slabs gain in DFT. Band edges are those of the unstrained bulk crystals in HSE06, plus any spin–orbit shift from r²SCAN in VASP, lined up by the atoms' potentials in each slab's middle, and followed to the interface along any field there.", "check_against_measurements": {"summary": "The valence offsets were compared with published measurements on 103 pairs, whatever face was measured, and the conduction offsets on 40, many of them derived from measured gaps. They were 0.91 and 0.93 eV off (root mean square). Half of the valence offsets were within 0.38 eV, but 19 missed by over 1 eV, and the worst by 3.9 eV. Sorted afterwards, those with a face that is said to be made neutral by a partly filled plane, or with a warning of a field, did no better than predicting no change, and those with a gap of over 6 eV were about 1.2 eV off. The work and the dipole are unchecked. About a fifth of the library was added after this comparison: most of its magnets, ordered alloys and semimetals, every crystal of over 24 atoms, and those with Pr, Nd or a noble gas.", "properties": {"valence offset": {"bar": "missed, with a mean error in a change of 0.92 eV, against a bar of 0.35 and 1.76 for predicting no change", "least_change_taken_as_resolved": "0.95 eV"}, "conduction offset": {"bar": "missed, with a mean error in a change of 0.70 eV, against a bar of 0.35 and 1.42 for predicting no change", "least_change_taken_as_resolved": "0.95 eV"}}}, "warnings": ["Nothing tests how far the two crystals would react in time, or whether this interface could be grown. Other faces, endings or oxygen contents can give very different values."], "substrate": {"formula": "Rb2S3", "space_group": "Cmc2_1", "lattice_lengths_A": [7.463, 10.368, 7.638], "face": "(110)", "cells_in_the_ending": 1, "outer_planes_before_relaxing": "RbS, S at 1.3 Å, RbS at 2.1 Å, RbS at 3.1 Å", "on_the_relaxed_bare_face": "each element's outermost atom lies at a depth of 0.0 Å for S and 0.0 Å for Rb", "hse06_gap_eV": 2.4, "r2scan_rvv10_gap_without_spin_orbit_coupling_eV": 1.59, "spin_orbit_coupling_included": true, "bare_ionisation_energy_eV": 4.1, "bare_electron_affinity_eV": 1.71}, "film": {"formula": "Cu2ZnSiS4", "space_group": "Pmn2_1", "lattice_lengths_A": [7.283, 6.384, 6.099], "face": "(010)", "cells_in_the_ending": 1, "outer_planes_before_relaxing": "Cu₂S₂, ZnSiS₂ at 1.1 Å", "on_the_relaxed_bare_face": "each element's outermost atom lies at a depth of 0.0 Å for S, 0.6 Å for Cu, 1.0 Å for Si and 1.1 Å for Zn", "note": "The lattice lengths are the unstrained crystal's, and the bare levels the strained film's.", "hse06_gap_eV": 2.7, "r2scan_rvv10_gap_without_spin_orbit_coupling_eV": 1.81, "spin_orbit_coupling_included": true, "bare_ionisation_energy_eV": 5.81, "bare_electron_affinity_eV": 3.11}, "fit": "1 cell of Cu₂ZnSiS₄(010) on 1 of Rb₂S₃(110), with [001] along [1-10], in 48.8 Å² and 78 atoms; the film is strained by +4.9% and +4.7% in the plane and −3.7% along its normal", "values": {"valence_offset_eV": -0.33, "conduction_offset_eV": -0.03, "work_of_separation_J_per_m2": 0.43, "shortest_distance_across_A": 2.26, "interface_dipole_eV": 1.38, "alignment": "between types I and II, as the two conduction edges are nearly level"}, "standard_errors": {}, "definitions": {"valence_offset_eV": "The film's valence edge less the substrate's.", "conduction_offset_eV": "The film's conduction edge less the substrate's.", "work_of_separation_J_per_m2": "The energy to part the interface into two relaxed slabs, with the film still strained.", "shortest_distance_across_A": "The shortest distance between an atom of the substrate and one of the film.", "interface_dipole_eV": "How far joining raises the film's levels against the substrate's, from where a common vacuum level puts them."}, "search": ["the learned potential PET-MAD, with D3's dispersion, relaxed 32 placings, and has a work of separation of 0.46 J/m² for this one", "Rb₂S₃ ends, before relaxing and in one cell of its face, in RbS, S at 1.3 Å, RbS at 2.1 Å, RbS at 3.1 Å", "Cu₂ZnSiS₄ ends, before relaxing and in one cell of its face, in Cu₂S₂, ZnSiS₂ at 1.1 Å"], "other_endings": [], "bonding": "shortest distance across 2.26 Å (Cu–S, the film's atom first); contacts within 1.17 times their covalent radii and 0.7 Å of both atoms' shortest: Cu–S 2.0 per nm² at 2.26 Å, S–Rb 4.1 per nm² at 3.27–3.38 Å, Zn–Rb 2.0 per nm² at 3.64 Å", "structure": {"cell_A": [[6.388, 0.0, 0.0], [0.0, 7.638, 0.0], [0.0, 0.0, 50.4]], "symbols": "Rb S S Rb S S Rb S S Rb Rb S S Rb S S Rb S S Rb Rb S S Rb S S Rb S S Rb S S Cu Cu S Si Zn S S Zn Si S Cu Cu S S S S Cu Cu S Si Zn S S Zn Si S Cu Cu S S S S Cu Cu S Si Zn S S Zn Si S Cu Cu S S", "substrate_atoms": 30, "positions_from_the_learned_potential_A": [[0.75, 0.17, 7.45], [3.95, 0.98, 7.42], [2.84, 2.27, 8.61], [3.65, 5.79, 9.24], [0.47, 5.08, 9.48], [2.24, 1.22, 10.32], [5.45, 2.1, 10.45], [6.28, 6.23, 11.13], [4.93, 5.06, 12.21], [1.73, 3.84, 12.48], [2.93, 0.02, 13.35], [6.15, 1.25, 13.61], [4.81, 2.42, 14.7], [5.66, 5.95, 15.31], [2.49, 5.07, 15.57], [4.2, 1.25, 16.32], [1.03, 2.13, 16.58], [1.88, 6.24, 17.19], [0.54, 5.07, 18.28], [3.76, 3.84, 18.54], [4.89, 0.04, 19.38], [1.76, 1.29, 19.71], [0.36, 2.44, 20.74], [1.15, 5.98, 21.41], [4.32, 5.07, 21.56], [6.06, 1.24, 22.3], [2.88, 1.93, 22.87], [3.81, 6.22, 23.22], [2.55, 5.02, 24.39], [5.87, 3.93, 24.23], [1.92, 2.06, 42.98], [1.92, 5.62, 42.98], [6.16, 2.0, 42.41], [6.16, 5.68, 42.41], [4.86, 3.84, 42.17], [2.66, 3.84, 42.01], [2.68, 0.02, 41.93], [5.13, 0.02, 41.95], [1.96, 3.84, 39.96], [5.95, 3.84, 40.04], [5.9, 0.02, 39.93], [1.68, 0.02, 39.78], [2.77, 1.92, 38.97], [2.77, 5.76, 38.97], [5.1, 1.81, 38.97], [5.1, 5.87, 38.97], [1.9, 2.05, 36.82], [1.9, 5.62, 36.82], [5.95, 1.94, 36.8], [5.96, 5.74, 36.8], [4.87, 3.84, 35.98], [2.68, 3.84, 35.86], [2.73, 0.02, 35.75], [5.13, 0.02, 35.79], [1.94, 3.84, 33.84], [5.92, 3.84, 33.88], [5.88, 0.02, 33.78], [1.67, 0.02, 33.65], [2.76, 1.92, 32.82], [2.76, 5.75, 32.82], [5.09, 1.81, 32.81], [5.09, 5.87, 32.81], [1.92, 2.04, 30.66], [1.91, 5.64, 30.65], [5.98, 1.94, 30.67], [5.98, 5.75, 30.67], [4.87, 3.84, 29.9], [2.7, 3.84, 29.71], [2.78, 0.01, 29.57], [5.18, 0.03, 29.67], [1.95, 3.82, 27.68], [5.91, 3.88, 27.83], [5.91, 0.01, 27.64], [1.72, 7.58, 27.44], [2.93, 1.82, 27.21], [2.83, 5.66, 26.57], [5.12, 1.81, 26.7], [5.16, 5.88, 26.71]], "relaxed_positions_A": [[0.75, 0.17, 7.45], [3.95, 0.98, 7.42], [2.84, 2.27, 8.61], [3.65, 5.79, 9.24], [0.47, 5.08, 9.48], [2.24, 1.22, 10.32], [5.45, 2.1, 10.45], [6.28, 6.23, 11.13], [4.93, 5.06, 12.21], [1.73, 3.84, 12.48], [2.93, 0.02, 13.35], [6.15, 1.25, 13.61], [4.81, 2.42, 14.7], [5.66, 5.95, 15.31], [2.49, 5.07, 15.57], [4.2, 1.25, 16.32], [1.03, 2.13, 16.58], [1.88, 6.24, 17.19], [0.54, 5.07, 18.28], [3.76, 3.84, 18.54], [4.9, 0.04, 19.36], [1.78, 1.28, 19.72], [0.36, 2.43, 20.75], [1.14, 5.98, 21.39], [4.3, 5.05, 21.55], [6.06, 1.22, 22.31], [2.88, 1.93, 22.84], [3.81, 6.22, 23.19], [2.56, 5.01, 24.39], [5.87, 3.93, 24.18], [1.95, 2.07, 43.0], [1.95, 5.63, 43.0], [6.18, 2.0, 42.43], [6.18, 5.68, 42.43], [4.89, 3.84, 42.19], [2.68, 3.85, 42.03], [2.71, 0.03, 41.95], [5.16, 0.02, 41.97], [1.99, 3.85, 39.98], [5.97, 3.84, 40.06], [5.93, 0.02, 39.95], [1.71, 0.02, 39.8], [2.8, 1.93, 38.99], [2.8, 5.76, 38.99], [5.13, 1.81, 38.99], [5.13, 5.88, 38.99], [1.92, 2.05, 36.84], [1.92, 5.63, 36.84], [5.98, 1.94, 36.82], [5.98, 5.75, 36.82], [4.89, 3.84, 36.0], [2.71, 3.84, 35.88], [2.75, 0.02, 35.77], [5.16, 0.02, 35.81], [1.97, 3.84, 33.86], [5.95, 3.84, 33.9], [5.9, 0.02, 33.8], [1.7, 0.02, 33.67], [2.79, 1.93, 32.84], [2.79, 5.76, 32.84], [5.12, 1.81, 32.83], [5.12, 5.87, 32.83], [1.94, 2.05, 30.68], [1.93, 5.64, 30.67], [6.0, 1.94, 30.68], [6.0, 5.75, 30.68], [4.88, 3.85, 29.9], [2.71, 3.84, 29.72], [2.79, 0.01, 29.57], [5.19, 0.03, 29.67], [1.95, 3.83, 27.7], [5.91, 3.87, 27.82], [5.91, 0.02, 27.64], [1.73, 7.58, 27.44], [2.93, 1.83, 27.23], [2.85, 5.66, 26.54], [5.12, 1.82, 26.71], [5.16, 5.88, 26.71]], "largest_force_eV_per_A": 0.041}, "notes_on_the_results": {"warnings": ["In the slab of Cu₂ZnSiS₄, the elements' potentials have shifted from the bulk's by amounts that differ by 0.34 eV, and their mean places its edges."]}, "run_times": ["structure search with the learned potential PET-MAD and D3 (78 atoms): 138 s on 16 vCPUs (AMD EPYC).", "r²SCAN+rVV10 potentials and edges of a bulk crystal in our DFT code, 2 runs (10 to 16 atoms): 9 to 27 s each on 16 vCPUs (AMD EPYC).", "HSE06 band edges of a bulk crystal in our DFT code, 2 runs (10 to 16 atoms): 13 to 15 s each on 16 vCPUs (AMD EPYC).", "r²SCAN+rVV10 relaxation of a slab in our DFT code, 3 runs (30 to 78 atoms): 76 to 262 s each on 16 vCPUs (Intel Xeon).", "r²SCAN+rVV10 single point of a slab in our DFT code, 3 runs (30 to 78 atoms): 27 to 393 s each on 16 vCPUs (Intel Xeon)."]}